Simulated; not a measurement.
{"formula": "Gd2CuSi3", "space_group": "Fmmm", "property": "orbital make-up of the electronic states", "method": {"name": "r²SCAN, with Löwdin's projections of the states", "program": "our DFT code", "known_error": "In our tests on 61 crystals, our DFT code and VASP agreed within 0.05 eV on a centre and 1 point on a share nine times in ten, but another choice of orbitals often changes a share by 10 to 60% of itself, and typically moves a centre by 0.1 eV, or by 0.3 for an early metal's d and 0.7 for a metal's p."}, "notes": ["Our DFT code projects the states on free atoms' orbitals, made orthogonal by Löwdin's method, and our own script averages over energy, so counts and shares are approximate.", "A shell's centre is the mean energy of the middle 80% of its filled states, over all its element's atoms, and its marks are the means around their 10% and 90% points. Its count includes its share of the bonds, so a formally empty shell has one too.", "r²SCAN puts Gd's filled 4f states about 3 eV too high, and its empty ones too low.", "Energies are from the Fermi level, and states are counted down to −12 eV, or −17 for Gd 5d and Si 3p. A shell may have gaps between its marks, so its centre is a mean and needn't be a level. Weight in a distant band can pull a mark far out, and the centre too.", "Densities of states are of both spins, and are converged to about 5%, except beside narrow peaks and in dips. Those at the Fermi level are averaged over about 0.1 eV, so beside a steep edge they take in its tail.", "The rest of the states lies in shells that aren't named, such as most elements' outer s, or in no orbital, as between the atoms. Most metals' empty p shells aren't projected on, so their neighbours' counts and shares take in part of that weight.", "The d shell of Gd is wide enough to take in part of the neighbours' states, so its weight in the filled states and at the Fermi level can be too high.", "These states are calculated without spin–orbit coupling, which would split Gd 4f.", "The remaining notes are on the crystal's structure and ground state.", "r²SCAN can choose the wrong magnetic order in a metal."], "structure": {"cell": {"a": 7.992, "b": 8.271, "c": 13.838}, "sites": [["Gd", "8f", 0.25, 0.25, 0.25], ["Gd", "8h", 0, 0.2439, 0], ["Cu", "8i", 0, 0, 0.3335], ["Si", "8i", 0, 0, 0.1692], ["Si", "16n", 0.2444, 0, 0.4154]], "relaxed_in": "r²SCAN", "starting_structure": "a guess, made by putting other elements into another crystal's structure, and relaxing or resizing it with learned potentials"}, "values": {"filled_shells": {"Gd 5d": {"electrons_per_atom": 2.3, "centre_eV": -2.58, "lower_mark_eV": -7.9, "upper_mark_eV": -0.4}, "Gd 4f": {"electrons_per_atom": 7.0, "centre_eV": -5.34, "lower_mark_eV": -5.4, "upper_mark_eV": -5.2}, "Cu 3d": {"electrons_per_atom": 9.7, "centre_eV": -4.0, "lower_mark_eV": -4.9, "upper_mark_eV": -2.9}, "Si 3p": {"electrons_per_atom": 3.0, "centre_eV": -3.6, "lower_mark_eV": -7.4, "upper_mark_eV": -1.4}}, "states_at_the_fermi_level_per_eV_per_atom": 0.25, "mean_states_per_eV_per_atom_in_ranges_from_the_fermi_level": {"−1.5 to 0 eV": 0.35, "−0.3 to 0 eV": 0.3, "0 to 0.3 eV": 0.25, "0 to 1.5 eV": 0.51}, "shares_at_the_fermi_level_percent": {"Gd 5d": 65, "Si 3p": 18, "Cu 3d": 4, "Gd 4f": 3, "the rest": 10}, "states_at_the_fermi_level_per_eV_per_atom_of_its_element": {"Gd 5d": 0.49, "Gd 4f": 0.023, "Cu 3d": 0.063, "Si 3p": 0.091}}, "ground_state": {"method": "r²SCAN", "program": "our DFT code", "energy_above_hull_meV_per_atom": 0, "magnetic_order": "antiferromagnetic"}, "notes_on_the_results": {"notes": ["Within 1.5 eV of the Fermi level the density of states, per eV and atom and averaged over about 0.1 eV, is highest (1.34) at the upper end of that range. Within 1.5 eV of the Fermi level it is lowest (0.19) at +0.65 eV."]}, "run_times": {"this_property": ["Our DFT code, r²SCAN single point with density of states (24 atoms, 140 k-points, 819-point k-mesh for the density of states, spin-polarised): 19 min on 16 vCPUs (Intel Xeon)."]}}